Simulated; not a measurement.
{"formula": "FrTa(AsO4)2", "space_group": "C2/m", "property": "relaxed structure and formation energy", "method": {"name": "r²SCAN", "program": "dft", "known_error": "On oxides and halides in our tests, it missed measured formation enthalpies by 0.07 eV per atom and volumes by 1% on average."}, "notes": ["A learned potential took the relaxation's first steps, and DFT finished it. No distortion of lower symmetry was looked for, except any that an order of spins or orbitals brings, so the crystal may be unstable against one.", "The values with spin–orbit coupling rest on a further run, with no atom moved. All the others leave it out.", "The hull is built from a list of measured and predicted phases of these elements, in the same method. Most of those were relaxed by a learned potential and then loosely by DFT, which in a few left the potential's cell as it was.", "A label such as O1 counts that element's sites, in the structure's order.", "Our list of phases has no other structure of this formula, so none was compared.", "Nearly all the compounds of Fr from which the hull is built are copies of like elements' compounds, so a missing competing phase is likelier than usual.", "Francium has no stable isotope, so this crystal is radioactive.", "In a wide-gap oxide of Ti, V, Nb, Ta, Mo or W, the gap in r²SCAN is typically 0 to 15% below the measured edge of absorption, by our tests."], "values": {"formation_energy_eV_per_atom": -2.001, "energy_above_hull_meV_per_atom": 0, "band_gap_eV": 3.73, "gap_is_direct": true, "least_direct_gap_eV": 3.73, "density_g_per_cm3": 5.12, "volume_Å3_per_atom": 18.44, "magnetic_order": "none", "formation_energy_with_spin_orbit_eV_per_atom": -1.998, "band_gap_with_spin_orbit_eV": 3.67, "least_direct_gap_with_spin_orbit_eV": 3.67, "dimensions_of_bonding": 3, "is_polar": false, "nearest_neighbours_Å": {"As–O": 1.63, "Ta–O": 1.95, "Fr–O": 3.2}, "neighbours": {"Fr": "10 O (2 at 3.20, 4 at 3.38 and 4 at 3.49 Å)", "Ta": "6 O (2 at 1.95 and 4 at 1.98 Å) [TaO₆ octahedron]", "As": "4 O (1 at 1.63, 1 at 1.70 and 2 at 1.71 Å) [AsO₄ tetrahedron, angles 105 to 116°]", "O1": "1 As at 1.70 Å and 1 Ta at 1.95 Å (As–O–Ta 151°)", "O2": "1 As at 1.63 Å and 3 Fr (1 at 3.20 and 2 at 3.38 Å)", "O3": "1 As at 1.71 Å, 1 Ta at 1.98 Å (As–O–Ta 143°) and 1 Fr at 3.49 Å"}, "lowest_mixture_of_other_formulas": [{"formula": "FrAs3O8", "space_group": "C2/c", "share_of_atoms": 0.571, "formation_energy_eV_per_atom": -1.439, "structure_is_by_analogy": true}, {"formula": "Fr3Ta5O14", "space_group": "Pbam", "share_of_atoms": 0.262, "formation_energy_eV_per_atom": -2.963, "structure_is_by_analogy": true}, {"formula": "TaO(AsO4)", "space_group": "Cmc2_1", "share_of_atoms": 0.167, "formation_energy_eV_per_atom": -2.227, "structure_is_from": "our own calculations"}], "energy_above_that_mixture_meV_per_atom": -31}, "structure": {"cell": {"a": 8.839, "b": 5.47, "c": 9.18, "beta": 94.47}, "sites": [["Fr", "2a", 0, 0, 0], ["Ta", "2c", 0, 0, 0.5], ["As", "4i", 0.3643, 0, 0.6882], ["O", "4i", 0.217, 0, 0.5569], ["O", "4i", 0.3188, 0, 0.8564], ["O", "8j", 0.0281, 0.2529, 0.3505]], "relaxed_in": "r²SCAN", "before_relaxation": {"source": "a guess, made by putting other elements into another crystal's structure, with its cell estimated from like compounds, by learned potentials and a fit to DFT's volumes", "space_group": "C2/m", "cell": {"a": 8.944, "b": 5.484, "c": 9.003, "beta": 94.26}, "sites": [["Fr", "2a", 0, 0, 0], ["Ta", "2c", 0, 0, 0.5], ["As", "4i", 0.362, 0, 0.6934], ["O", "4i", 0.2154, 0, 0.5592], ["O", "4i", 0.3164, 0, 0.8662], ["O", "8j", 0.0303, 0.2528, 0.347]]}}, "notes_on_the_results": {"notes": ["Through its 6 O, Ta shares corners with 6 As. Through its 4 O, As shares corners with 3 Ta. That count leaves out Fr.", "The formation energy is relative to bcc Fr (a calculated form, as the solid has never been made), bcc Ta, black As (not its usual form) and O₂ molecules.", "The relaxed crystal is itself among the listed phases, one built by analogy with a form of CsTaAs₂O₈.", "No moments survive from a start with parallel spins.", "The band gap is direct, at the zone-boundary point k = (1, 0, −0.5). Here k is in the reciprocal axes of the conventional cell."]}, "run_times": {"relaxation_and_ground_state": ["The learned potential PET-MAD, first guess at the structure, which DFT may not use (12 atoms): 12 s on 4 vCPUs (AMD EPYC).", "r²SCAN single point, 3 runs (12 atoms): from 14 s (30 k-points) to 19 s (50 k-points, spin-polarised) on 4 vCPUs, summing to 51 s.", "r²SCAN relaxation (12 atoms, 50 k-points, 8 steps): 69 s on 4 vCPUs (Intel Xeon).", "r²SCAN single point with band energies (12 atoms, 50 k-points, bands at 79 k-points): 10 s on 16 vCPUs (Intel Xeon).", "r²SCAN single point with band energies (12 atoms, 50 k-points, bands at 5 k-points): 9 s on 4 vCPUs (AMD EPYC).", "r²SCAN+SOC single point with band energies (12 atoms, 30 k-points, bands at 9 k-points): 16 s on 16 vCPUs (AMD EPYC).", "Together these used 16 vCPU-minutes."]}}